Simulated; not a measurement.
{"material": "amorphous Al₃₉Ta₃₅Si₂₆ oxide", "family": "silicate, aluminate and oxynitride glasses", "design": {"Al": 39, "Mg": 0, "Sr": 0, "La": 0, "Y": 0, "Sc": 0, "Ta": 35, "Ti": 0, "nitrogen": 0}, "nominal_atomic_percent": {"Al": 13.09, "Ta": 11.74, "Si": 8.72, "O": 66.44}, "method": "One small cell of this glass, which a learned potential quenched from the melt. r²SCAN in the DFT code relaxed the atoms without spin, in a cell whose volume the potential had set, and HSE06 was run on the result. A gap lies between a cell's highest filled and lowest empty levels at Γ, so tail and defect states count. The formation energy is from the elements' crystals and O₂ and N₂ molecules, with no correction. The quench is many orders of magnitude faster than any real melt's, and the glass has no hydrogen or pores, so a deposited film may be denser or lighter. This composition may crystallise or unmix when it is really melted.", "check_against_measurements": "None of these values has been checked against measurements.", "atoms_in_the_cell": {"Al": 11, "O": 53, "Si": 7, "Ta": 9}, "shows_crystalline_order": false, "formation_energy_ev_per_atom": -2.995, "r2scan_gap_ev": 3.852, "hse06_gap_ev": 5.007, "relaxation": {"converged": true, "steps": 14, "energy_change_ev": -0.341, "largest_force_left_ev_per_angstrom": 0.033}, "structure_from_the_learned_potential": {"cubic_cell_side_angstrom": 10.525, "positions_angstrom": {"Al": [[7.831, 5.258, 0.519], [8.011, 1.527, 3.101], [6.807, 3.976, 8.288], [7.693, 2.207, 10.482], [5.207, 1.729, 2.073], [7.257, 9.689, 5.51], [3.967, 0.568, 9.792], [6.877, 4.248, 5.119], [6.48, 7.114, 1.694], [7.711, 1.847, 5.872], [1.205, 9.782, 7.207]], "O": [[2.115, 4.141, 3.475], [7.512, 5.578, 7.678], [8.014, 5.625, 4.888], [8.857, 7.707, 3.328], [0.44, 9.173, 2.434], [1.575, 2.687, 1.426], [5.207, 4.513, 8.792], [10.36, 6.367, 5.749], [0.753, 9.403, 5.566], [7.598, 5.677, 2.287], [6.813, 0.448, 6.772], [9.245, 2.165, 6.646], [4.166, 1.746, 0.607], [3.41, 9.403, 3.734], [0.326, 3.57, 5.114], [9.514, 5.484, 0.174], [3.865, 4.647, 0.497], [10.16, 5.381, 3.218], [7.377, 2.798, 4.274], [5.841, 9.137, 4.734], [5.268, 4.809, 4.794], [6.918, 2.129, 1.59], [9.199, 1.404, 10.138], [5.242, 7.955, 2.463], [9.87, 9.393, 0.039], [10.142, 4.51, 7.658], [9.588, 2.337, 2.779], [8.034, 8.307, 6.298], [2.071, 8.361, 7.836], [8.359, 0.01, 2.193], [1.351, 6.887, 10.116], [6.146, 5.965, 0.348], [6.722, 1.912, 8.992], [3.615, 2.634, 6.208], [8.05, 0.496, 4.66], [2.626, 5.21, 5.636], [10.503, 10.355, 8.263], [7.897, 10.038, 8.943], [6.847, 3.307, 6.639], [2.575, 0.327, 7.06], [2.941, 9.751, 10.277], [5.374, 0.105, 2.579], [4.141, 6.887, 9.532], [7.773, 7.94, 0.917], [1.247, 2.597, 7.348], [1.413, 0.919, 3.729], [4.361, 2.704, 3.286], [3.159, 1.995, 8.929], [9.841, 7.03, 8.295], [1.536, 4.234, 9.588], [5.236, 10.348, 8.909], [7.617, 3.905, 9.981], [1.694, 7.329, 3.923]], "Si": [[6.644, 0.384, 8.405], [5.014, 9.295, 3.379], [8.725, 6.098, 3.453], [10.443, 3.202, 6.688], [2.669, 1.884, 7.313], [9.42, 10.477, 9.428], [4.841, 5.486, 9.988]], "Ta": [[3.726, 3.812, 4.696], [0.126, 5.597, 9.29], [1.557, 9.329, 3.915], [0.798, 2.579, 3.257], [9.132, 8.987, 1.758], [2.733, 3.197, 0.067], [2.659, 8.055, 9.517], [1.116, 5.691, 4.566], [8.733, 6.665, 6.784]]}}, "structure_relaxed_by_dft": {"cubic_cell_side_angstrom": 10.525, "positions_angstrom": {"Al": [[7.911, 5.534, 0.437], [7.937, 1.394, 3.084], [6.817, 3.946, 8.315], [7.753, 2.335, 10.52], [5.193, 1.775, 2.107], [7.222, 9.668, 5.576], [3.951, 0.576, 9.828], [6.835, 4.2, 5.091], [6.525, 7.063, 1.767], [7.69, 1.829, 5.847], [1.213, 9.82, 7.206]], "O": [[2.115, 4.197, 3.476], [7.512, 5.586, 7.704], [8.026, 5.559, 4.912], [8.803, 7.602, 3.285], [0.364, 9.253, 2.482], [1.523, 2.759, 1.396], [5.209, 4.478, 8.843], [10.374, 6.377, 5.708], [0.768, 9.472, 5.547], [7.588, 5.555, 2.308], [6.799, 0.473, 6.799], [9.221, 2.145, 6.625], [4.128, 1.756, 0.643], [3.415, 9.45, 3.654], [0.334, 3.523, 5.097], [9.649, 5.43, 0.11], [3.801, 4.678, 0.518], [10.161, 5.279, 3.214], [7.331, 2.732, 4.259], [5.796, 9.111, 4.816], [5.234, 4.825, 4.789], [6.92, 2.091, 1.581], [9.229, 1.451, 10.191], [5.368, 8.064, 2.454], [9.839, 9.387, 0.034], [10.125, 4.495, 7.617], [9.556, 2.181, 2.803], [8.018, 8.258, 6.321], [2.063, 8.34, 7.775], [8.192, 10.307, 2.15], [1.348, 6.928, 10.079], [6.066, 5.988, 0.402], [6.806, 2.025, 8.99], [3.594, 2.664, 6.246], [8.023, 0.428, 4.666], [2.601, 5.253, 5.628], [0.019, 10.404, 8.301], [7.925, 10.125, 8.953], [6.842, 3.317, 6.631], [2.614, 0.33, 7.078], [2.943, 9.715, 10.229], [5.466, 0.197, 2.722], [4.127, 6.857, 9.465], [7.952, 7.53, 0.805], [1.205, 2.538, 7.349], [1.434, 1.018, 3.748], [4.334, 2.724, 3.321], [3.12, 1.987, 8.965], [9.86, 7.018, 8.249], [1.605, 4.25, 9.501], [5.278, 10.448, 8.974], [7.647, 4.043, 10.027], [1.679, 7.403, 3.896]], "Si": [[6.677, 0.482, 8.433], [5.048, 9.342, 3.426], [8.726, 5.991, 3.45], [10.424, 3.167, 6.662], [2.653, 1.889, 7.335], [9.439, 0.01, 9.46], [4.823, 5.48, 10.002]], "Ta": [[3.692, 3.827, 4.726], [0.189, 5.591, 9.198], [1.562, 9.386, 3.901], [0.729, 2.624, 3.268], [9.149, 8.872, 1.714], [2.712, 3.215, 0.074], [2.675, 8.048, 9.442], [1.143, 5.74, 4.528], [8.724, 6.616, 6.758]]}}, "run_times": ["a learned potential's quench at 7 K/ps in LAMMPS, 4 melts to a run, 4 runs (402 to 403 atoms): 3,153 to 3,649 s each on 4 vCPUs (AMD EPYC).", "a learned potential's quench of 6 small cells in LAMMPS (80 atoms): 243 s on 4 vCPUs (AMD EPYC).", "r²SCAN relaxation, 6 runs (80 to 81 atoms): 42 to 116 s each on 16 vCPUs (AMD EPYC, Intel Xeon).", "r²SCAN single point, 6 runs (80 to 81 atoms): 8 to 12 s each on 16 vCPUs (AMD EPYC).", "HSE06 single point, 6 runs (80 to 81 atoms): 21 to 35 s each on 16 vCPUs (AMD EPYC, Intel Xeon)."]}